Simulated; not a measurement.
{"film": "amorphous In–Ga oxide (In:Ga = 1:1)", "defect": "an added N₂ molecule", "series": "N₂ molecules in amorphous In–Ga oxide (In:Ga = 1:1), from site to site", "method": "Plane-wave PAW DFT in our DFT code, at the one k-point (¼, ¼, ¼) and at the film's own fixed lattice. r²SCAN found the structures, with the middle of a smooth cutoff at 330 eV in the searches and then at 540 eV. HSE06, DD-PBE0 and HISS are single points at those structures, at 510 eV. DD-PBE0 has 1/ε∞ = 0.275 of exact exchange, by the film's calculated ε∞, and HISS is a double range-separated hybrid. An even number of electrons was relaxed without spin, and then tested for a lower magnetic state in r²SCAN, but not in the hybrids. \"HSE06, relaxed\" is no single point, but has each structure converged again in HSE06. At each charge DFT relaxed starting structures about the site. Where a first round of those gave a form of the wanted sort, with an even number of electrons, a learned potential proposed more. The lowest form of that sort was taken, which needn't be the lowest in the cell. Where hops were searched, it then settled, step by step, into any lower minimum that it reaches with its charge kept, either over less than 0.2 eV or, if that minimum is no hop away, by a way no higher than its lowest hop. The film wasn't annealed about it. Only whole, neutral N₂ was searched. The first starts lay within about 3.5 Å of the chosen O, and were followed wherever they relaxed to. No dispersion correction was added, which would lower a molecule's energy in the film. Its turning and rattling are treated as harmonic vibrations, which is crude in a wide void. A hop moves the defect by over 1.5 Å, or changes which anions are bonded to each other. It keeps its charge all the way, and in r²SCAN has a barrier back of at least 0.15 eV. Ways on which the charge leaves for a band weren't aimed at, and don't count. A hop may only cross the void that it's in, and leaving that can take several times as much, so the lowest doesn't show how mobile it is. It starts beside its cell's widest void, so the barriers to leaving that are probably higher than those between narrower places. A hop's barrier is r²SCAN's highest saddle over the start, with no zero-point energy or correction for images. Where it has several, those within 0.1 eV of that one were tested too, and some lower ones, as where its prefactor is large. Its rate adds the waiting time over any of them that lengthens the wait by a quarter or more in some method. An untested one may still be the slowest. A rate is along that one way, and counts no time in any minimum but the start. A hop's end may fall further. A single hop may be undone, so these aren't the activation energies of diffusion. Climbing-image nudged elastic bands (NEBs) ran towards the likeliest neighbouring minima. A saddle was sought at each hump, and any that converged was relaxed down both sides, until saddles, or NEBs with no hump, joined the two ends, or a few rounds had run. The lowest hops found are given, with each sort of end in turn. Rates are from harmonic transition-state theory with quantum modes and no thermal expansion, times Skodje and Truhlar's tunnelling factor for a parabolic barrier. A prefactor is one saddle's rate divided by exp(−barrier/kT), so it includes the zero-point energy, which the barrier leaves out. Every method's rate has r²SCAN's prefactor, in which any other mode within 15 cm⁻¹ of zero counts as 15. The modes are the whole cell's, at the lower cutoff. Structures and charges are r²SCAN's. A way that was still unjoined after a few rounds of NEBs was dropped, unless those put it under every joined hop, in which case more were run. In, Ga and Zn count as bonded to O, F or N within 2.65, 2.35 and 2.5 Å, and to Cl within 0.35 more. Two anions are bonded within 2.1 Å, or 2.3 with Cl. A metal's count of O leaves out an added O₂. Its bond to O is broken or made if it passes that length by 0.15 Å on both sides.", "film's_making": "The film is modelled by 8 cubic, periodic and stoichiometric cells of 180 atoms, with no surface and no hydrogen of their own. A learned potential cooled each from a melt, at 10 K/ps from 1,900 to 700 K, at no pressure. r²SCAN relaxed the cells to zero pressure, though a cube keeps a shear stress of about 1 GPa, and aged them: it put a vacancy (neutral, and +2) or a proton at each O, or a hydride beside each metal atom, relaxed, undid that and relaxed again, and kept any form that was over 0.04 eV lower with no O–O or metal–metal bond. A wider search can still find lower ones. A sputtered or ALD film isn't made so, and its structure may differ.", "known_errors": "At 14 sites of seven such defects in two compositions, r²SCAN's search was repeated with about twice the starts and paths. Two, of F and Cl in an O's place, found lower starts and hadn't ended. Of the others' 14 lowest barriers, eight stayed within 0.05 eV, and six fell, by 3 to 23%, so a lower hop is often missed. Converged again in cells four times as large, in r²SCAN at the lower cutoff, 13 barriers moved by 0.06 eV (root mean square; 4% of their mean), and one of them by about 20%. Another, which moves 26 atoms, didn't converge there. At the same structures, 94 r²SCAN barriers, none of them O₂'s, differed in VASP by 0.05 eV (root mean square; 4% of their mean), and the oxide ion's by 9%. Against the RPA at the same structures, 131 barriers of F, Cl, N₂ and the oxide ion differed by 8% in r²SCAN, 4% in HSE06, 5% in DD-PBE0 and 14% in HISS (root mean squares, over their mean of 1.3 eV). These defects' prefactors weren't tested, and nor was the harmonic approximation.", "lab_check": "We know of no measured barrier or rate that is surely this defect's, so these values are unchecked.", "cell": {"atoms": "In36 Ga36 O108", "side_Å": 13.2, "film's_density_g/cm³": 6.02}, "site": "cell 3, site 175, an O that was chosen beside its cell's widest void", "charges": [{"charge": "0", "start": {"it_is": "an N₂ molecule", "bonds": ["N–N at 1.094 Å"], "its_anions": [{"atom": "N", "its_metals_(and_how_many_O_each_has)": "none", "Bader_charge_e": -0.02}, {"atom": "N", "its_metals_(and_how_many_O_each_has)": "none", "Bader_charge_e": -0.06}]}, "search": "12 relaxations at neighbouring places, 19 NEBs and 12 saddles, some of which may be the same", "hops": [{"hop": "N₂ moves to another place", "its_move_Å": 5.74, "saddles_on_the_way": 2, "film's_change": {"furthest_move": "N by 6.16 Å", "move_over_0.5_Å": "2 N, 1 In, 5 O and 1 Ga", "bonds_broken": "3 In–O and 1 Ga–O", "bonds_made": "1 In–O and 3 Ga–O"}, "saddle": {"its_unstable_mode_moves_most": "N", "bonds": ["N–N at 1.102 Å"], "its_anions": [{"atom": "N", "its_metals_(and_how_many_O_each_has)": "In at 2.61 Å (6 O)", "Bader_charge_e": -0.05}, {"atom": "N", "its_metals_(and_how_many_O_each_has)": "In at 2.63 Å (5 O)", "Bader_charge_e": -0.07}], "atoms_within_3.5_Å_of_the_moving_N_xyz": "N 0.00 0.00 0.00; N -0.47 0.71 -0.70; O 1.55 1.68 0.57; O -1.32 -1.91 -0.66; O 1.14 -0.45 -2.24; O -1.60 0.95 1.83; In -2.44 -0.68 0.63; Ga -0.71 -1.35 -2.32; In -0.34 2.46 1.26; In 2.39 0.85 -1.20; O 2.81 -1.47 0.20; O -3.22 0.82 -0.64; O -1.46 0.26 -3.11", "imaginary_wavenumber_cm⁻¹": 86}, "end": {"it_is": "an N₂ molecule", "bonds": ["N–N at 1.095 Å"], "its_anions": [{"atom": "N", "its_metals_(and_how_many_O_each_has)": "In at 2.46 Å (5 O)", "Bader_charge_e": -0.1}, {"atom": "N", "its_metals_(and_how_many_O_each_has)": "In at 2.65 Å (6 O)", "Bader_charge_e": -0.03}]}, "end_over_the_start_eV": {"r²SCAN": 1.52, "HSE06": 1.5, "DD-PBE0": 1.49, "HISS": 1.54, "HSE06, relaxed": 1.46}, "barrier_eV": {"r²SCAN": 2.6, "HSE06": 2.64, "DD-PBE0": 2.64, "HISS": 2.77, "HSE06, relaxed": 2.6}, "barrier's_range_across_methods": {"eV": 0.17, "percent_of_their_mean": 6}, "zero-point_change_eV": 0.03, "rates": {"100 °C": {"prefactor_THz": 1.7, "log10_of_the_rate_per_second": {"r²SCAN": -22.9, "HSE06": -23.4, "DD-PBE0": -23.4, "HISS": -25.2, "HSE06, relaxed": -22.9}, "range_in_decades": 2.3}, "250 °C": {"prefactor_THz": 1.9, "log10_of_the_rate_per_second": {"r²SCAN": -12.8, "HSE06": -13.1, "DD-PBE0": -13.1, "HISS": -14.4, "HSE06, relaxed": -12.8}, "range_in_decades": 1.6}, "400 °C": {"prefactor_THz": 2.0, "log10_of_the_rate_per_second": {"r²SCAN": -7.2, "HSE06": -7.4, "DD-PBE0": -7.5, "HISS": -8.5, "HSE06, relaxed": -7.2}, "range_in_decades": 1.3}}}], "barriers_of_the_other_hops_that_were_found,_in_r²SCAN_at_the_lower_cutoff_eV": [2.86, 4.01]}], "note_on_the_runs": "A run of rough relaxations has up to four, with the time of all and the steps of the longest.", "run_times": ["rough r²SCAN relaxations of a search, in our DFT code, 3 runs (182 atoms): 548 to 1,016 s each on 4 vCPUs (AMD EPYC).", "rough r²SCAN bands, with their saddles and descents, in our DFT code, 19 runs (182 atoms): 348 to 5,871 s each on 4 vCPUs (AMD EPYC, Intel Xeon).", "r²SCAN saddle search and single point, in our DFT code (182 atoms): 1,141 s on 8 vCPUs (Intel Xeon).", "single points in HSE06, DD-PBE0, HISS, with the search for lower states, in our DFT code, 2 runs (182 atoms): 41 to 48 s each on one H100.", "HSE06 saddle search and single point, in our DFT code (182 atoms): 1,762 s on 16 vCPUs (Intel Xeon).", "r²SCAN relaxation and single point, in our DFT code (182 atoms): 406 s on 8 vCPUs (Intel Xeon).", "HSE06 relaxation and single point, in our DFT code (182 atoms): 28 s on one H100.", "the whole cell's rough r²SCAN force constants, by finite differences, in our DFT code (182 atoms): 250 s on one H100.", "the whole cell's rough r²SCAN force constants, by finite differences, in our DFT code (182 atoms): 22,519 s on 4 vCPUs (Intel Xeon)."]}